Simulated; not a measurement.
{"formula": "BaPd3P2", "space_group": "C2/m", "property": "Bader charges", "method": {"name": "r²SCAN, with Bader's analysis of the density", "program": "our DFT code", "known_error": "In our tests on over 100 crystals, our DFT code's and VASP's mean charges of an element differed by 0.01 e in the median, and by about 0.3 e at most, in perchlorates, where our DFT code's match a calculation with all the electrons."}, "notes": ["Sites are numbered by element in the order of the structure's list, and are given only where an element's atoms differ by 0.05 e or more.", "A Bader charge is not an oxidation state: in a salt it's usually smaller, and in an alloy it also counts how the atoms share the space.", "Our own script averages the atoms' charges, and gives any maximum of the density on a bond between two like atoms of a non-metal or metalloid to those atoms.", "Electrons between the atoms, as in an electride, count as an atom's unless the density has a maximum there."], "values": {"mean_charges_e": {"Ba": 1.26, "Pd": -0.14, "P": -0.42}, "charges_of_unlike_sites_e": {"Pd1": -0.12, "Pd2": -0.11, "Pd3": -0.19}, "mean_basin_volumes_Å3": {"Ba": 24.2, "Pd": 17.1, "P": 17.6}}, "structure": {"cell": {"a": 15.552, "b": 4.084, "c": 7.566, "beta": 112.76}, "sites": [["Ba", "4i", 0.1606, 0, 0.0696], ["Pd", "4i", 0.0447, 0, 0.3487], ["Pd", "4i", 0.3158, 0, 0.5634], ["Pd", "4i", 0.4111, 0, 0.3247], ["P", "4i", 0.1767, 0, 0.6437], ["P", "4i", 0.483, 0, 0.8412]], "relaxed_in": "r²SCAN", "starting_structure": "a guess, made by putting other elements into a known structure and scaling its cell"}, "ground_state": {"method": "r²SCAN", "program": "our DFT code", "energy_above_hull_meV_per_atom": 49, "magnetic_order": "none"}, "run_times": {"this_property": ["Our DFT code, r²SCAN single point with Bader charges (12 atoms, 432 k-points): 14 s on 16 vCPUs (AMD EPYC)."]}}